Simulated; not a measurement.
{"property": "ideal tensile strength", "host": "W", "host_structure": "bcc", "load": "tension along [1 0 0]", "guest": "Fe on 1 of 16 W sites", "cell": "W15Fe", "series": ["The ideal strength of bcc W in tension along [1 0 0], with a guest on 1 of 16 W sites", "The ideal strength of bcc W in tension along [1 0 0], by its share of Fe on W sites"], "definition": "The crystal is stretched along [1 0 0], which is z, with its atoms and the other five stresses relaxed. The x axis is along [0 1 0]. The guests form an ordered, neutral superlattice, whether or not so much would dissolve. Its planes of guests can set the peak, so a random solution's strength may be quite different. The ideal strength is the first peak of the true stress against the engineering strain, along a path that keeps the cell's periodicity and the symmetry that the load leaves. It is an upper bound for a crystal with no defects, and real ones usually fail far below it.", "method": "r²SCAN, PBEsol and RPBE each relaxed the crystal and followed its own path, in VASP 6.6.1 (a patched build), in a cell of 16 atoms with 432 k-points and Methfessel–Paxton smearing of 0.2 eV. All values are from plane waves to 600 eV and the PAW datasets W_sv_GW and Fe_sv_GW. Stresses were corrected for the basis's Pulay stress. An optimiser of ours relaxed whatever the load's symmetry leaves free, until what was left should change the stress by about 1% or 0.02 GPa, though a point, even the peak, can be some 6% high where the crystal is about to give way. The highest point was then nudged, within that symmetry, and relaxed again more tightly. A fall of under 2% or 0.12 GPa isn't counted as a peak. The peak is the highest calculated point, so its strain can be off by half a step, and its stress can be about 2% low. The runs had collinear spin, from a moment on the guest. With no load, the cell was also relaxed from a shake, which found nothing over 0.015 eV lower. The pure host's path, on its own usual k-mesh, was tested near its highest stress, and further back if it was unstable there. The test took the phonons by finite displacements (Phonopy), at the 32 wavevectors of a supercell of 32 atoms with 216 k-points, and long waves in every direction from the elastic constants under that stress. It misses instabilities at other wavevectors, and any that has healed by that strain. Wavevectors are in the conventional cell's reciprocal vectors. There is no spin–orbit coupling, zero-point motion or temperature.", "known_errors": "Values of this sort haven't been checked against measurements. In a sample of cases, a finer k-mesh with less smearing moved most peaks by under 1%, but several metals' by up to 7%. Where a curve pauses, the mesh can also decide whether that pause counts as the first peak, and so change the value severalfold. Single points in a second code, our DFT code, on the same structures gave most peak stresses within 2%, and all over 1 GPa within 6%. A metal's first slope is less certain than its peak. In tests of a metal with a guest, the finer mesh moved changes from the pure host of under 20% by up to 2 percentage points, so a smaller change means little.", "peak_stress_GPa": {"r2SCAN": 28.5, "PBEsol": 26.1, "RPBE": 24.1}, "agreement": "The methods span 4.4 GPa, or 17% of their mean size.", "strain_at_the_peak_percent": {"r2SCAN": 15.0, "PBEsol": 12.5, "RPBE": 12.5}, "how_the_path_ends": {"r2SCAN, PBEsol and RPBE": "The stress passes through a smooth peak."}, "earlier_instability": "Whether a distortion that the path forbids sets in earlier wasn't tested. In r²SCAN, in the pure host, no tested phonon or long wave is clearly unstable at a strain of 12.5%, where the stress is 96% of its highest.", "pure_host_peak_stress_on_the_same_k_points_GPa": {"r2SCAN": 32.3, "PBEsol": 29.8, "RPBE": 27.4}, "change_from_the_pure_host_percent": {"r2SCAN": -11.9, "PBEsol": -12.5, "RPBE": -12.1}, "agreement_on_the_change": "The methods agree on the sign. They span 0.6 percentage points, or 5% of their mean size.", "unstrained_crystal": {"space_group": "Pm-3m (221)", "conventional_cell_to_which_the_indices_refer_as_a_mean_over_the_supercell": {"r2SCAN": {"a_ang": 3.154}, "PBEsol": {"a_ang": 3.138}, "RPBE": {"a_ang": 3.182}}, "volume_that_the_guest_adds_good_to_about_1_r2SCAN_ang3": -3.2, "guest_moment_r2SCAN_muB": 2.68, "structure_r2SCAN": {"cell_ang": [[0.0, 6.307, 0.0], [6.307, 0.0, 0.0], [0.0, 0.0, -6.307]], "atoms_ang": ["W 1.569 4.738 -4.738", "W 4.738 1.569 -4.738", "W 0.000 0.000 -3.154", "W 1.569 1.569 -1.569", "W 3.154 0.000 0.000", "W 0.000 3.154 0.000", "W 1.569 1.569 -4.738", "W 3.154 3.154 -3.154", "W 4.738 1.569 -1.569", "W 1.569 4.738 -1.569", "W 3.154 3.154 0.000", "W 4.738 4.738 -4.738", "W 0.000 3.154 -3.154", "W 3.154 0.000 -3.154", "W 4.738 4.738 -1.569", "Fe 0.000 0.000 0.000"]}}, "path_r2SCAN": {"columns": ["strain_percent", "stress_GPa", "energy_meV_per_atom", "volume_change_percent", "strain_along_x_percent", "strain_along_y_percent", "the_W–W_bond_that_stretches_most_ang", "moment_muB_per_cell"], "rows": ["0.0 | 0.0 | 0.0 | 0.0 | 0.0 | 0.0 | 3.169 | 2.84", "1.0 | 4.13 | 2.0 | 0.5 | -0.3 | -0.3 | 3.199 | 2.83", "2.5 | 9.76 | 12.1 | 1.1 | -0.7 | -0.7 | 3.245 | 2.78", "5.0 | 17.4 | 45.0 | 2.1 | -1.4 | -1.4 | 3.319 | 2.67", "7.5 | 23.4 | 93.6 | 3.1 | -2.1 | -2.1 | 3.395 | 2.67", "10.0 | 26.9 | 152.7 | 3.8 | -2.8 | -2.8 | 3.469 | 2.74", "12.5 | 28.2 | 215.8 | 4.3 | -3.7 | -3.7 | 3.547 | 2.81", "15.0 | 28.5 | 279.4 | 4.6 | -4.6 | -4.6 | 3.656 | 2.92", "17.5 | 27.8 | 341.7 | 4.7 | -5.6 | -5.6 | 3.766 | 3.02"]}, "path_PBEsol_strain_percent_and_stress_GPa": "0.0 -0.02; 1.0 3.76; 2.5 9.0; 5.0 16.6; 7.5 22.5; 10.0 25.6; 12.5 26.1; 15.0 25.5", "path_RPBE_strain_percent_and_stress_GPa": "0.0 -0.04; 1.0 3.56; 2.5 8.41; 5.0 15.2; 7.5 20.4; 10.0 23.3; 12.5 24.1; 15.0 24.0; 17.5 22.6", "at_the_highest_stress_r2SCAN": {"space_group": "P4/mmm (123)", "stresses_xx_yy_zz_yz_xz_xy_GPa_tension_positive": [-0.01, -0.01, 28.5, 0.0, 0.0, 0.0], "bonds_in_the_cell_with_their_lengths_unstrained_and_here_ang": ["4 W–W: 3.17 to 3.66", "2 W–Fe: 3.15 to 3.63", "6 W–W: 3.15 to 3.63", "4 W–W: 3.14 to 3.60", "8 W–W: 2.74 to 2.82", "24 W–W: 2.73 to 2.79", "24 W–W: 2.74 to 2.80", "2 more sets", "12 W–W: 3.15 to 3.01", "4 W–Fe: 3.15 to 3.01", "8 W–W: 3.14 to 2.99"], "structure": {"cell_ang": [[0.0, 6.015, 0.0], [6.015, 0.0, 0.0], [0.0, 0.0, -7.253]], "atoms_ang": ["W 1.493 4.522 -5.455", "W 4.522 1.493 -5.455", "W 0.000 0.000 -3.627", "W 1.493 1.493 -1.799", "W 3.007 0.000 0.000", "W 0.000 3.007 0.000", "W 1.493 1.493 -5.455", "W 3.007 3.007 -3.627", "W 4.522 1.493 -1.799", "W 1.493 4.522 -1.799", "W 3.007 3.007 0.000", "W 4.522 4.522 -5.455", "W 0.000 3.007 -3.627", "W 3.007 0.000 -3.627", "W 4.522 4.522 -1.799", "Fe 0.000 0.000 0.000"]}}, "run_times": ["r²SCAN relaxation of the crystal, in VASP, 2 runs (1 atoms): 32 to 237 s each on 16 vCPUs (AMD EPYC).", "r²SCAN relaxations of the crystal with its guest, in VASP (16 atoms): 3,083 s on 32 vCPUs (Intel Xeon).", "r²SCAN relaxations along the path, in VASP, 6 runs (16 atoms): 1,723 to 3,297 s each on 32 vCPUs (AMD EPYC, Intel Xeon).", "r²SCAN relaxations along the path, in VASP, 2 runs (1 atoms): 268 to 558 s each on 16 vCPUs (AMD EPYC, Intel Xeon).", "r²SCAN phonons and stiffness of the unstrained crystal, in VASP (32 atoms): 3,227 s on 32 vCPUs (AMD EPYC).", "r²SCAN phonons and stiffness of the strained crystal, in VASP (32 atoms): 3,021 s on 32 vCPUs (AMD EPYC).", "PBEsol relaxation of the crystal, in VASP (16 atoms): 1,582 s on 32 vCPUs (AMD EPYC).", "PBEsol relaxations along the path, in VASP, 8 runs (16 atoms): 1,448 to 4,757 s each on 32 vCPUs (AMD EPYC, Intel Xeon).", "PBEsol relaxation of the crystal, in VASP (1 atoms): 34 s on 16 vCPUs (Intel Xeon).", "PBEsol relaxations along the path, in VASP (1 atoms): 265 s on 16 vCPUs (AMD EPYC).", "RPBE relaxation of the crystal, in VASP (16 atoms): 2,127 s on 32 vCPUs (AMD EPYC).", "RPBE relaxations along the path, in VASP, 10 runs (16 atoms): 1,481 to 5,282 s each on 32 vCPUs (AMD EPYC, Intel Xeon).", "RPBE relaxation of the crystal, in VASP (1 atoms): 74 s on 16 vCPUs (AMD EPYC).", "RPBE relaxations along the path, in VASP (1 atoms): 141 s on 16 vCPUs (Intel Xeon)."]}